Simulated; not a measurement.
{"series": "Adsorption of trimethylsilyl compounds, Me3SiX, on hydroxylated anatase TiO₂(001), with 4.7 terminal OH per nm²", "what_changes": "the group X", "about": "These values are gathered from the members' own records, and the series may have further members that aren't given here. A pair of members is compared in the methods that have both. The methods disagree on it if two put it in opposite orders, each by more than any stated margin, and it's otherwise too close to tell if one is within that margin. Signs are counted likewise. A percentage is null where the mean size is within the margin. Agreement between methods doesn't show that they're right.", "quantities": [{"quantity": "adsorption energy, in eV", "methods_and_checks": ["Plane-wave PAW DFT, with one adsorbate in a periodic slab's cell. A learned potential proposed the poses, r²SCAN+rVV10 relaxed the best, and the other functionals took its lowest structure, which they relaxed again on metals and left as it was elsewhere, so another form may be lower in them. Each value is for the lowest structure found in which the adsorbate stays whole, counted from the clean slab and the free adsorbate, and is negative for binding. A member that reacted in every start, or in effect in its lowest structure, is missing. Reactions weren't searched for and no barrier was calculated, so a member with no remark on a lower product may be only metastable too. Members can also differ in their cell, as each one's coverage shows, and unlike surfaces in their slab's thickness and in how fully they're ended."], "members": [{"member": "SiHMe3", "note": "0.8 per nm²; no bond to the surface; its class is unchecked against measurements", "r²SCAN+rVV10": -0.48, "rev-vdW-DF2": -0.39, "RPBE-D3": -0.57, "HSE06-D3": -0.62, "ωB97M-V": -0.52}, {"member": "SiMe4", "note": "0.8 per nm²; no bond to the surface; its class is unchecked against measurements", "r²SCAN+rVV10": -0.46, "rev-vdW-DF2": -0.39, "RPBE-D3": -0.55, "HSE06-D3": -0.59, "ωB97M-V": -0.48}, {"member": "SiMe3F", "note": "0.8 per nm²; hydrogen-bonded; its class is unchecked against measurements", "r²SCAN+rVV10": -0.6, "rev-vdW-DF2": -0.52, "RPBE-D3": -0.67, "HSE06-D3": -0.72, "ωB97M-V": -0.63}, {"member": "SiMe3Cl", "note": "0.8 per nm²; hydrogen-bonded; its class is unchecked against measurements", "r²SCAN+rVV10": -0.6, "rev-vdW-DF2": -0.53, "RPBE-D3": -0.7, "HSE06-D3": -0.76, "ωB97M-V": -0.63}, {"member": "SiMe3(OH)", "note": "0.8 per nm²; hydrogen-bonded; its class is unchecked against measurements", "r²SCAN+rVV10": -0.98, "rev-vdW-DF2": -0.9, "RPBE-D3": -0.95, "HSE06-D3": -1.07, "ωB97M-V": -0.92}, {"member": "SiMe3(OMe)", "note": "0.8 per nm²; hydrogen-bonded; its class is unchecked against measurements", "r²SCAN+rVV10": -0.86, "rev-vdW-DF2": -0.8, "RPBE-D3": -0.89, "HSE06-D3": -0.97, "ωB97M-V": -0.85}, {"member": "SiMe3(OEt)", "note": "0.8 per nm²; hydrogen-bonded; its class is unchecked against measurements", "r²SCAN+rVV10": -0.93, "rev-vdW-DF2": -0.84, "RPBE-D3": -0.97, "HSE06-D3": -1.04, "ωB97M-V": -0.91}, {"member": "SiMe3(NMe2)", "note": "0.8 per nm²; N bonded to the surface's Ti at 2.44 Å; the search also met a lower product of a reaction, at -1.36 eV in r²SCAN+rVV10; its class is unchecked against measurements", "r²SCAN+rVV10": -0.96, "rev-vdW-DF2": -0.73, "RPBE-D3": -0.96, "HSE06-D3": -1.07, "ωB97M-V": -1.05}, {"member": "SiMe3(NEt2)", "note": "0.8 per nm²; no bond to the surface; the search also met a lower product of a reaction, at -1.32 eV in r²SCAN+rVV10; its class is unchecked against measurements", "r²SCAN+rVV10": -0.78, "rev-vdW-DF2": -0.56, "RPBE-D3": -0.85, "HSE06-D3": -0.91, "ωB97M-V": -0.87}, {"member": "SiMe3(NC4H8)", "note": "0.8 per nm²; N bonded to the surface's Ti at 2.42 Å; the search also met a lower product of a reaction, at -1.46 eV in r²SCAN+rVV10; its class is unchecked against measurements", "r²SCAN+rVV10": -0.98, "rev-vdW-DF2": -0.74, "RPBE-D3": -1.03, "HSE06-D3": -1.12, "ωB97M-V": -1.1}, {"member": "SiMe3(NHSiMe3)", "note": "0.8 per nm²; hydrogen-bonded; its class is unchecked against measurements", "r²SCAN+rVV10": -1.0, "rev-vdW-DF2": -0.91, "RPBE-D3": -1.09, "HSE06-D3": -1.15, "ωB97M-V": -0.95}], "agreement": {"margin": 0.05, "all methods": {"on_each_member's_sign": {"agree": 11, "disagree": 0}, "on_each_pair's_order": {"agree": 35, "disagree": 8, "too_close_to_tell": 12}}, "rev-vdW-DF2 against r²SCAN+rVV10": {"on_each_member's_sign": {"agree": 11, "disagree": 0}, "on_each_pair's_order": {"agree": 39, "disagree": 2, "too_close_to_tell": 14}, "mean_difference": 0.12, "mean_absolute_difference_as_percent_of_the_mean_size": 15.3, "mean_absolute_difference_in_changes_between_members_as_percent_of_their_mean_size": 30.1}, "RPBE-D3 against r²SCAN+rVV10": {"on_each_member's_sign": {"agree": 11, "disagree": 0}, "on_each_pair's_order": {"agree": 43, "disagree": 0, "too_close_to_tell": 12}, "mean_difference": -0.0545, "mean_absolute_difference_as_percent_of_the_mean_size": 7.6, "mean_absolute_difference_in_changes_between_members_as_percent_of_their_mean_size": 19.5}, "HSE06-D3 against r²SCAN+rVV10": {"on_each_member's_sign": {"agree": 11, "disagree": 0}, "on_each_pair's_order": {"agree": 44, "disagree": 0, "too_close_to_tell": 11}, "mean_difference": -0.126, "mean_absolute_difference_as_percent_of_the_mean_size": 16.1, "mean_absolute_difference_in_changes_between_members_as_percent_of_their_mean_size": 10.0}, "ωB97M-V against r²SCAN+rVV10": {"on_each_member's_sign": {"agree": 11, "disagree": 0}, "on_each_pair's_order": {"agree": 40, "disagree": 0, "too_close_to_tell": 15}, "mean_difference": -0.0255, "mean_absolute_difference_as_percent_of_the_mean_size": 6.5, "mean_absolute_difference_in_changes_between_members_as_percent_of_their_mean_size": 28.3}}}]}